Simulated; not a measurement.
{"formula": "La4YSn3", "space_group": "I4/mcm", "property": "a calculation that gave no result", "of": {"calculation": "magnetocrystalline anisotropy", "settings": {"functional": "r2SCAN", "self-consistent": false}}, "method": {"name": "magnetocrystalline anisotropy, for the crystal as relaxed in r²SCAN", "program": "dft"}, "notes": ["The remaining notes are on the crystal's structure and ground state.", "r²SCAN can give a metal moments that are too large, or that the real one lacks, and can choose the wrong order."], "caution": "The crystal's structure or ground state is in some doubt; see the notes after the results.", "structure": {"cell": {"a": 12.634, "c": 6.401}, "sites": [["La", "16k", 0.0872, 0.2201, 0], ["Y", "4b", 0, 0.5, 0.25], ["Sn", "4a", 0, 0, 0.25], ["Sn", "8h", 0.1544, 0.6544, 0]], "relaxed_in": "r²SCAN", "starting_structure": "a guess, made by putting other elements into another crystal's structure, and relaxing or resizing it with learned potentials"}, "ground_state": {"method": "r²SCAN", "program": "dft", "energy_above_hull_meV_per_atom": 0, "magnetic_order": "ferromagnetic", "kind_of_order_is_decided_in_this_method": false}, "notes_on_the_results": {"notes": ["The anisotropy is not settled, since the spins' response to spin–orbit coupling could not be solved.", "The remaining notes are on the crystal's structure and ground state.", "The magnetic order is undecided, since the lowest states are too close to rank with confidence."]}, "run_times": {"this_calculation": ["r²SCAN single point with force-theorem magnetic anisotropy, stopped by an error (16 atoms, 81 k-points, spin-polarised): 78 s on 16 vCPUs (AMD EPYC)."]}}